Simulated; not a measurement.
{"formula": "Fr2TiTe3", "space_group": "Cmcm", "property": "orbital make-up of the electronic states", "method": {"name": "r²SCAN+rVV10, with Löwdin's projections of the states", "program": "our DFT code", "known_error": "In our tests on 61 crystals, our DFT code and VASP agreed within 0.05 eV on a centre and 1 point on a share nine times in ten, but another choice of orbitals often changes a share by 10 to 60% of itself, and typically moves a centre by 0.1 eV, or by 0.3 for an early metal's d and 0.7 for a metal's p."}, "notes": ["Our DFT code projects the states on free atoms' orbitals, made orthogonal by Löwdin's method, and our own script averages over energy, so counts and shares are approximate.", "A shell's centre is the mean energy of the middle 80% of its filled states, over all its element's atoms, and its marks are the means around their 10% and 90% points. Its count includes its share of the bonds, so a formally empty shell has one too.", "Energies are from the valence-band top, and states are counted down to −17 eV. A shell may have gaps between its marks, so its centre is a mean and needn't be a level. Weight in a distant band can pull a mark far out, and the centre too.", "The shares of the highest filled and the lowest empty state are means over any states that are degenerate with them. Those within 0.3 eV can differ, since a flatter band nearby can outweigh that state.", "The rest of the states lies in shells that aren't named, such as most elements' outer s, or in no orbital, as between the atoms. Most metals' empty p shells aren't projected on, so their neighbours' counts and shares take in part of that weight.", "These states are calculated without spin–orbit coupling, which would split Te 5p.", "The remaining notes are on the crystal's structure and ground state.", "Nearly all the compounds of Fr from which the hull is built are copies of like elements' compounds, so a missing competing phase is likelier than usual.", "Without spin–orbit coupling, a narrow gap in r²SCAN+rVV10 of a compound of Sb, Te, Hg or Tl can be too wide as well as too narrow."], "structure": {"cell": {"a": 13.705, "b": 10.24, "c": 7.382}, "sites": [["Fr", "8g", 0.1507, 0.1663, 0.25], ["Ti", "4c", 0, 0.5799, 0.25], ["Te", "4c", 0, 0.8323, 0.25], ["Te", "8e", 0.3646, 0, 0]], "relaxed_in": "r²SCAN+rVV10", "starting_structure": "a guess, made by putting other elements into another crystal's structure, with its cell estimated from like compounds, by learned potentials and a fit to DFT's volumes"}, "values": {"filled_shells": {"Ti 3d": {"electrons_per_atom": 2.7, "centre_eV": -1.89, "lower_mark_eV": -4.7, "upper_mark_eV": -0.9}, "Te 5s": {"electrons_per_atom": 1.8, "centre_eV": -10.42, "lower_mark_eV": -11.1, "upper_mark_eV": -9.2}, "Te 5p": {"electrons_per_atom": 4.8, "centre_eV": -1.83, "lower_mark_eV": -3.3, "upper_mark_eV": -0.6}}, "shares_within_0.3_eV_of_the_valence_band_top_percent": {"Te 5p": 78, "Ti 3d": 18, "the rest": 3}, "shares_within_0.3_eV_of_the_conduction_band_bottom_percent": {"Ti 3d": 84, "Te 5p": 8, "Te 5s": 1, "the rest": 7}, "shares_of_the_highest_filled_state_percent": {"Te 5p": 76, "Ti 3d": 22, "the rest": 2}, "shares_of_the_lowest_empty_state_percent": {"Ti 3d": 87, "Te 5p": 3, "Te 5s": 1, "the rest": 9}}, "ground_state": {"method": "r²SCAN+rVV10", "program": "our DFT code", "energy_above_hull_meV_per_atom": 0, "magnetic_order": "none"}, "run_times": {"this_property": ["Our DFT code, r²SCAN+rVV10 single point with density of states (12 atoms, 4×4×4 k-mesh, 392-point k-mesh for the density of states): 80 s on 16 vCPUs (Intel Xeon)."]}}